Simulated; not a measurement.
{"formula": "K5AlGe8", "space_group": "R-3m", "property": "effective masses", "method": {"name": "r²SCAN without spin–orbit coupling or phonons, as the bare bands' conductivity masses, averaged over each edge's carriers at 300 K", "program": "The DFT code and BoltzTraP2 26.3.1", "known_error": "In our tests against HSE06 with spin–orbit coupling, r²SCAN's mean masses were 8% off for the electrons of 12 semiconductors and 13% off for the holes of nine, which were mostly too light."}, "notes": ["A carrier's mass is the harmonic mean over directions.", "The distance to the next band is the least at one k-point, among the states within 0.1 eV of the edge.", "Coordinates of k are in the reciprocal axes of the conventional cell.", "The remaining notes are on the crystal's structure and ground state.", "The gap in r²SCAN is typically 20 to 30% too narrow, by our tests."], "structure": {"cell": {"a": 6.562, "c": 33.096}, "sites": [["K", "3a", 0, 0, 0], ["K", "6c", 0, 0, 0.1771], ["K", "6c", 0, 0, 0.2776], ["Al", "3b", 0, 0, 0.5], ["Ge", "6c", 0, 0, 0.3767], ["Ge", "18h", 0.1371, 0.8629, 0.5644]], "relaxed_in": "r²SCAN", "starting_structure": "a guess, made by putting other elements into a structure that a learned potential had relaxed, and scaling its cell"}, "values": {"electron_mass_mₑ": 0.45, "electron_masses_by_direction_mₑ": {"in the ab plane": 0.36, "along c": 0.98}, "electron_density_of_states_mass_mₑ": 1.0, "effective_density_of_conduction_states_at_300_K_per_cm3": 2.5e+19, "conduction_bottom_at": "zone-boundary point k = (0.5, 0, 0.5)", "distance_to_the_next_conduction_band_eV": 0.17, "hole_mass_mₑ": 0.85, "hole_masses_by_direction_mₑ": {"in the ab plane": 0.66, "along c": 2.0}, "hole_density_of_states_mass_mₑ": 1.8, "effective_density_of_valence_states_at_300_K_per_cm3": 5.8e+19, "valence_top_at": "zone-boundary point k = (0, 0.5, 1)", "distance_to_the_next_valence_band_eV": 0.15}, "ground_state": {"method": "r²SCAN", "program": "dft", "energy_above_hull_meV_per_atom": 38, "magnetic_order": "none"}, "run_times": {"this_property": ["r²SCAN single point with band energies (14 atoms, 36 k-points, bands at 28 k-points): 41 s on 4 vCPUs (Intel Xeon).", "r²SCAN single point with band energies, 5 runs (14 atoms, 36 k-points): from 20 s (bands at 108 k-points) to 46 s (bands at 160 k-points) on 16 vCPUs (Intel Xeon), summing to 2.7 min.", "BoltzTraP2, band interpolation and Boltzmann transport (14 atoms, 6 bands, 532 irreducible k-points): 25 s on 4 vCPUs (AMD EPYC).", "Together these used 47 vCPU-minutes."]}}